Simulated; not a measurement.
{"formula": "LaVSn", "space_group": "P4/nmm", "property": "magnetocrystalline anisotropy and orbital moments", "method": {"name": "r²SCAN with spin–orbit coupling, in the projected form, by second variation, summed by tetrahedra", "program": "dft", "known_error": "On 20 ferromagnetic metals in our tests, given their measured structures and orders, it had the measured easy direction for 16 and the anisotropy constant within a factor of two for 10, but another order can reverse its sign. r²SCAN has no unique form for spins that can tilt. On 60 random magnets with small cells, in the DFT code but with smearing, older PAW data and coarser k-meshes, the spin–orbit part in its multicollinear form, which we trust less, differed from the projected form's by a median of 21%, and had the other sign for 6. In the projected form, second variation came within 10% of self-consistent runs for 56 of the 58 of those that had both."}, "notes": ["These values belong to the calculated collinear order, which may well not be the real one, and another order would have others.", "The anisotropy is for 0 K, and includes the dipolar energy. We haven't tested the orbital moments against measurements.", "The remaining notes are on the crystal's structure and ground state.", "r²SCAN can give a metal moments that are too large, or that the real one lacks, and can choose the wrong order.", "r²SCAN's large moments on V made several metals' volumes over 5% too large in our tests."], "caution": "The crystal's structure or ground state is in some doubt; see the notes after the results.", "structure": {"origin_choice": 2, "cell": {"a": 4.729, "c": 7.343}, "sites": [["La", "2c", 0.25, 0.25, 0.3049], ["V", "2a", 0.75, 0.25, 0], ["Sn", "2c", 0.25, 0.25, 0.7793]], "relaxed_in": "r²SCAN", "starting_structure": "a guess, made by putting other elements into a known structure and scaling its cell"}, "values": {"anisotropy_constant_MJ_per_m3": -0.87, "anisotropy_energy_meV_per_magnetic_atom": -0.45, "easy_plane_at_right_angles_to": "c", "direction_is_clear_of_the_k_point_error": true, "orbital_moments_μB": {"spins along c": {"La": -0.005, "V": -0.043}, "spins along a": {"La": -0.014, "V": -0.043}}}, "ground_state": {"method": "r²SCAN", "program": "dft", "energy_above_hull_meV_per_atom": 121, "magnetic_order": "antiferromagnetic"}, "notes_on_the_results": {"notes": ["In the calculated order, spins are parallel out to 6.69 Å, and opposed in all of the V–V pairs at 7.34 Å and in none at 7.48 Å. The real crystal's pattern can be another.", "Spin–orbit coupling is added to the collinear state by second variation. In r²SCAN the spin moments within atomic spheres are La ±0.29, V ±2.80, Sn ±0.13 μB.", "The spins lie in the plane at right angles to c. Along c they cost 0.45 meV per magnetic atom more, so K = −0.87 MJ/m³.", "In meV per magnetic atom, the energy along a less that along c is made of −0.330 from spin–orbit coupling in second variation with smearing, −0.001 from removing the smearing and −0.116 from the dipolar fields between the atoms (without a sample's shape). Half the change in each element's spin–orbit energy is La −0.070, V −0.032, Sn −0.224. That splits what two elements cause together equally between them, and would add up to the first part if second order were exact.", "Orbital moments are means over a site's atoms, projected on orthogonalised (Löwdin) atomic orbitals, in second variation, and positive where parallel to the atom's spin.", "The dipolar part is summed over the spin density of the run without spin–orbit coupling. It leaves out each atom's field on itself, taking an atom to be all the points that lie nearest to it. With touching spheres as the atoms, it would be −0.114 meV per magnetic atom, in place of −0.116.", "In its projected form, r²SCAN sees the spin density only along the direction that is being tested, so a tilt of the spins away from that direction has no exchange field.", "The finest k-mesh has 1,024 points. The directions' energies are summed on it by tetrahedra, which have no smearing but converge more slowly with the k-mesh. The density, the spin and orbital moments and the elements' shares have a Gaussian smearing of 0.1 eV. The PAW data and the cutoff, of 429 eV, are the defaults of the DFT code.", "The remaining notes are on the crystal's structure and ground state.", "The crystal's relaxation moved far from the starting structure."]}, "run_times": {"this_property": ["r²SCAN single point (12 atoms, 128 k-points, spin-polarised): 34 s on 4 vCPUs (Intel Xeon).", "NumPy and SciPy, dipolar sum over the spin density: 9 s on 4 vCPUs (Intel Xeon).", "r²SCAN single point with force-theorem magnetic anisotropy, continued from the converged state, 2 runs (12 atoms, 128 k-points, spin-polarised): 2.1 min and 7.1 min (1,024-point k-mesh for the non-self-consistent bands) on 4 vCPUs (Intel Xeon).", "Together these used 40 vCPU-minutes."]}}